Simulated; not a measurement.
{"formula": "LaIr3P", "space_group": "I4mm", "property": "plasma frequency and Fermi velocity", "method": {"name": "r²SCAN", "program": "The DFT code and BoltzTraP2 26.3.1", "known_error": "In our tests on 28 metals, its plasma frequencies missed the measured ones by 13% in the median and were mostly too high, most of all in the magnets Fe and FeSn, at 1.7 and 2.6 times the measured."}, "notes": ["BoltzTraP2 interpolated the bands from 525 irreducible k-points. The sums over the Fermi surface are at 300 K, without spin–orbit coupling. The plasma frequency is Drude's, unscreened. All electrons are taken to have one mean free path λ, which isn't calculated. Correlations that make electrons heavier are left out."], "values": {"plasma_frequency_eV": 3.38, "rms_fermi_velocity_1e5_m_per_s": 3.93, "resistivity_times_mean_free_path_1e-16_ohm_m2": 17.7, "lowest_plasma_frequency_eV": 2.44, "highest_plasma_frequency_eV": 3.76, "resistivity_times_mean_free_path_along_best_axis_1e-16_ohm_m2": 14.0, "resistivity_times_mean_free_path_along_worst_axis_1e-16_ohm_m2": 37.0}, "structure": {"cell": {"a": 4.051, "c": 10.631}, "sites": [["La", "2a", 0, 0, 0], ["Ir", "2a", 0, 0, 0.4173], ["Ir", "4b", 0, 0.5, 0.2424], ["P", "2a", 0, 0, 0.6309]], "relaxed_in": "r²SCAN", "starting_structure": "a guess, made by putting other elements into another crystal's structure, and relaxing or resizing it with learned potentials"}, "ground_state": {"method": "r²SCAN", "program": "dft", "energy_above_hull_meV_per_atom": 33, "magnetic_order": "none"}, "notes_on_the_results": {"notes": ["The plasma frequency is 3.76 eV in the ab plane and 2.44 along c, with a root mean square of 3.38. On their own k-mesh, these sums have 0.49 states per eV and atom at the Fermi level.", "The resistivity times λ is 14.0 × 10⁻¹⁶ Ω m² in the ab plane and 37.0 along c, with a harmonic mean of 17.7."]}, "run_times": {"this_property": ["r²SCAN single point with band energies, 4 runs (5 atoms, 512 k-points): from 14 s (bands at 89 k-points) to 26 s (bands at 320 k-points) on 4 vCPUs (AMD EPYC), summing to 85 s.", "r²SCAN single point with band energies (5 atoms, 512 k-points, bands at 525 k-points): 11 s on 16 vCPUs (AMD EPYC).", "BoltzTraP2, band interpolation and Boltzmann transport, 3 runs (5 atoms, 5 bands): from 4 s (210 irreducible k-points) to 5 s (525 irreducible k-points) on 4 vCPUs (Intel Xeon), summing to 14 s.", "Together these used 9.5 vCPU-minutes."]}}